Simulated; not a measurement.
{"formula": "FrKF4", "space_group": "C2/c", "property": "magnetic ground state among collinear orders", "method": {"name": "r²SCAN", "program": "dft", "known_error": "On insulators without a U in our tests, it told rightly whether a magnet has a net moment or is an antiferromagnet in 124 of 135, missed measured ordered moments by 0.4 μB on average, and gave an order to 9 of 22 that really have none."}, "notes": ["The moments are spins alone, and a site's is that within a sphere whose radius is about 0.4 of its atom's shortest bond.", "A label such as F1 counts that element's sites, in the structure's order.", "The values with spin–orbit coupling rest on a further run, with no atom moved and the spins started along c. All the others leave it out.", "Nearly all the compounds of Fr from which the hull is built are copies of like elements' compounds, so a missing competing phase is likelier than usual.", "Where the moments lie on non-metals, the gap in r²SCAN can be far narrower than a hybrid functional's.", "With spin–orbit coupling a gap in r²SCAN is usually too narrow, so it needn't be nearer the real one than the gap without."], "caution": "Some of these results are doubtful; see the notes after them.", "structure": {"cell": {"a": 10.711, "b": 11.2, "c": 7.234, "beta": 133.74}, "sites": [["Fr", "4e", 0, 0.1404, 0.25], ["K", "4e", 0, 0.5418, 0.25], ["F", "8f", 0.135, 0.3586, 0.1927], ["F", "8f", 0.249, 0.0103, 0.2474]], "relaxed_in": "r²SCAN", "starting_structure": "a guess, made by putting other elements into another crystal's structure, with its cell estimated from like compounds, by learned potentials and a fit to DFT's volumes"}, "values": {"magnetic_order": "antiferromagnetic", "kind_of_order_is_decided_in_this_method": true, "net_moment_μB_per_formula_unit": 0.0, "site_moments_μB": {"F1": [0.47, -0.47], "F2": [0.48, -0.48]}, "with_spin_orbit": {"sizes_of_spin_moments_μB": {"F": 0.47}}, "without_it_on_the_same_k_points": {"sizes_of_spin_moments_μB": {"F": 0.48}}, "list_of_orders": [{"order": "the ground state's order (spins opposed in all of the F1–F2 pairs at 3.35 Å, all of the F1–F1 pairs at 3.52 Å, all of the F2–F2 pairs at 3.86 Å and none of the F1–F2 pairs at 4.02 Å)", "energy_meV_per_magnetic_atom": -1.0}, {"order": "spins opposed in none of the F1–F2 pairs at 3.35 Å, all of the F1–F1 pairs at 3.52 Å, none of the F2–F2 pairs at 3.86 Å and none of the F1–F2 pairs at 4.02 Å", "energy_meV_per_magnetic_atom": -0.9}, {"order": "spins opposed in all of the F1–F2 pairs at 3.35 Å, none of the F1–F1 pairs at 3.52 Å, all of the F2–F2 pairs at 3.86 Å and all of the F1–F2 pairs at 4.02 Å", "energy_meV_per_magnetic_atom": -0.7}, {"order": "parallel spins", "energy_meV_per_magnetic_atom": 0}]}, "ground_state": {"method": "r²SCAN", "program": "dft", "energy_above_hull_meV_per_atom": 34}, "notes_on_the_results": {"notes": ["By their coarse meshes of k-points, the list's energies can be several meV off.", "Spins are parallel out to 1.97 Å, and opposed in all of the F1–F2 pairs at 3.35 Å and in all of the F1–F1 pairs at 3.52 Å. The spins form alternating (1 0 −2) layers, 1.6 Å apart.", "This is the lowest state found from 53 collinear starts. The list's distances and energies, per F, are from rougher runs with fewer k-points, on the structure relaxed from parallel spins. With the full k-points, and relaxed only where that promised a gain, this state lies 1.0 meV per F below parallel spins. Relaxing this order promised next to no gain, so its structure is the one to which the parallel start relaxed. The list leaves out further states, from −0.6 up."]}}